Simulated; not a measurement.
{"property": "nucleation of a metal on a surface: a small cluster, flat against heaped", "metal": "Zn", "atoms": 2, "substrate": "bare GaN(10-10)", "series": ["Zn clusters on bare GaN(10-10), by the number of atoms", "Clusters of 2 atoms on bare GaN(10-10), by the metal", "Clusters of 2 Zn atoms, by the substrate"], "slab": "The slab was cut from the bulk crystal, with 4 bilayers and a bare, relaxed back. The lowest 2 are held. Its cell has 96 atoms.", "method": "Plane-wave PAW DFT, with a dipole correction, a 2×2 k-mesh and 0.03 eV of Gaussian smearing, from which the energies are extrapolated to none. r²SCAN+rVV10 (cutoff 510 eV) chose the structures. PBEsol (510 eV) and rev-vdW-DF2 (510 eV) relaxed those again wherever they give a value, with no wider search. All are on r²SCAN+rVV10's lattice. HSE06+D3(BJ) (510 eV) gives single points on r²SCAN+rVV10's structures. In the DFT code each final energy had a search for lower electronic states with collinear spins, which doesn't try every magnetic order. There is no spin–orbit, zero-point or thermal term, and no vibrations were calculated. The free atom is in each method's lowest state, which needn't be the real atom's.", "search": "The learned potentials PET-MAD-S v1.6.0 and PET-OMat-S v1.0.0 (with D3) and a third one relaxed 350 random, grown and altered starts, and any that split or came within 4.3 Å of its periodic image was dropped. r²SCAN+rVV10 at 450 eV on a 1×1 k-mesh shifted off Γ began to relax 11 of their low structures, and went on with 5, of which 3 had the full settings. A potential also chose some of the relaxations' steps, but every structure here ends on DFT's own forces (at most 0.06 eV/Å, or 0.08 in the other relaxed methods).", "definitions": "A cluster is heaped if an atom sits on top of others, or stands over 1.2 Å above one and clearly further from the slab, so an upright one counts. Any other is called flat, and can be tilted, puckered or even three-dimensional. Either may be a saddle. One under which a bond of the slab has parted counts apart, as reacted. Reactions, alloying and defects weren't searched for. But for their difference, the energies are of the lower of flat and heaped, and a positive binding is a gain.", "known_errors": "This method missed our own marks against measurements. In r²SCAN+rVV10, dimers' binding on metals had a median error of 47% (0.09 eV; always guessing the measured median gives 34%), too strong in 6 of 14, with the right sign in 10 of 11 changes over 0.1 eV. Lone atoms' binding, nearly all on metals, had a median error of 26% (0.53 eV; always guessing the measured median gives 15%), too strong in 21 of 26, with the right sign in 48 of 62 changes over 0.1 eV. Whether the flat cluster of six is the lower gave the observed wetting in 50 of 59 pairs, and wrongly said 'wets' in 9 and 'does not wet' in 0, while guessing that metals alone are wetted gets 50. No nitride, silica or passivated face was among these. A search of twice the effort from another seed, on 25 random pairs of this sort, ended over 0.1 eV lower for 8 of 129 structures and as much higher for 1 (by at most 1.2 eV, or 11% of that one's binding against free atoms). It found 6 forms that the first hadn't, and missed 3. With a denser mesh (and a metal one layer thicker) or a wider sheet, the binding per atom of 12 clusters of four against free atoms moved by at most 0.09 eV (2%). Heaped less flat moved by at most 0.11 eV (10% of its mean size), but for one case whose new search missed the lowest heap, by 2.0 eV.", "energies_eV": {"heaped less flat, for the whole cluster (positive if flat is lower)": {"r²SCAN+rVV10": 0.61, "PBEsol": 0.54, "rev-vdW-DF2": 0.39, "HSE06+D3(BJ)": 0.49}, "binding per atom, against lone adatoms": {"r²SCAN+rVV10": -0.02, "PBEsol": 0.01, "rev-vdW-DF2": -0.03, "HSE06+D3(BJ)": -0.05}, "binding of the last atom, against a lone adatom": {"r²SCAN+rVV10": -0.05, "PBEsol": 0.01, "rev-vdW-DF2": -0.06, "HSE06+D3(BJ)": -0.09}, "energy per atom over the bulk metal": {"r²SCAN+rVV10": 0.51, "PBEsol": 0.55, "rev-vdW-DF2": 0.29}, "binding per atom, against free atoms": {"r²SCAN+rVV10": 1.18, "PBEsol": 1.03, "rev-vdW-DF2": 0.81, "HSE06+D3(BJ)": 1.05}}, "agreement_on_the_sign": {"heaped less flat, for the whole cluster (positive if flat is lower)": "all 4 methods agree", "binding per atom, against lone adatoms": "too close to tell, as a value is within 0.04 eV of zero"}, "structures_in_r²SCAN+rVV10": {"surface_cell_ang": [[10.85, 0.0], [-4.94, 9.09]], "flat": {"shape": "a line", "raised_atoms": 0, "distances_between_neighbours_ang": [2.85], "each_atom's_nearest_in_the_slab_ang": ["N 2.06", "N 2.06"], "heights_over_the_clean_slab's_highest_atom_but_H_ang": [1.56, 1.56], "largest_move_of_a_slab_atom_but_H_ang": 0.31, "bader_charge_e": 0.55, "atoms'_Hirshfeld_moments_muB": [0.0, 0.0], "moment_of_the_cell_muB": 0.0, "highest_filled_and_lowest_empty_level_on_the_mesh_from_the_vacuum_eV": [-4.84, -3.66], "binding_within_the_cluster_lifted_off_and_frozen_eV": 0.08, "binding_of_that_frozen_cluster_to_the_slab_eV": 2.28, "distance_to_its_periodic_image_ang": 8.5, "atoms_from_its_middle_ang": ["Zn 1.25 0.68 0.00", "Zn -1.25 -0.68 0.00"], "nearest_slab_atoms_ang": ["N -0.73 -1.96 -1.52", "N 2.04 -0.46 -1.52", "Ga 0.46 2.47 -1.50", "Ga -2.32 0.96 -1.50", "Ga 0.34 -0.62 -2.47", "Ga -2.47 -2.17 -2.40", "Ga 3.17 0.89 -2.40", "N -0.58 1.07 -2.46", "N -3.36 -0.45 -2.46", "N 2.21 2.57 -2.46"]}, "heaped": {"shape": "a line", "raised_atoms": 1, "distances_between_neighbours_ang": [2.52], "each_atom's_nearest_in_the_slab_ang": ["N 3.72", "N 2.02"], "heights_over_the_clean_slab's_highest_atom_but_H_ang": [3.68, 1.56], "largest_move_of_a_slab_atom_but_H_ang": 0.4, "bader_charge_e": 0.41, "atoms'_Hirshfeld_moments_muB": [0.0, 0.0], "moment_of_the_cell_muB": 0.0, "highest_filled_and_lowest_empty_level_on_the_mesh_from_the_vacuum_eV": [-4.61, -3.18], "binding_within_the_cluster_lifted_off_and_frozen_eV": -0.03, "binding_of_that_frozen_cluster_to_the_slab_eV": 1.78, "distance_to_its_periodic_image_ang": 9.4, "atoms_from_its_middle_ang": ["Zn 0.56 -0.38 1.06", "Zn -0.56 0.38 -1.06"], "nearest_slab_atoms_ang": ["N 0.01 -0.79 -2.59", "Ga -1.57 2.11 -2.48", "Ga 1.13 0.55 -3.49", "Ga -1.72 -0.99 -3.48", "N 0.17 2.23 -3.52", "N -2.60 0.72 -3.51"]}}, "states_in_HSE06+D3(BJ)": {"flat": {"moment_of_the_cell_muB": 0.0, "highest_filled_and_lowest_empty_level_on_the_mesh_from_the_vacuum_eV": [-4.91, -3.19]}, "heaped": {"moment_of_the_cell_muB": 0.0, "highest_filled_and_lowest_empty_level_on_the_mesh_from_the_vacuum_eV": [-4.71, -2.68]}, "clean slab": {"band_edges_from_the_vacuum_on_a_2x2_mesh_through_Gamma_eV": [-6.27, -3.46]}, "D3's_part_of_heaped_less_flat_which_can_jump_with_coordination_eV": 0.16}, "lone_adatom": {"binding_against_the_free_atom_eV": {"r²SCAN+rVV10": 1.2, "PBEsol": 1.03, "rev-vdW-DF2": 0.84, "HSE06+D3(BJ)": 1.1}, "in_r²SCAN+rVV10": {"each_atom's_nearest_in_the_slab_ang": ["N 2.02"], "heights_over_the_clean_slab's_highest_atom_but_H_ang": [1.53], "largest_move_of_a_slab_atom_but_H_ang": 0.36, "bader_charge_e": 0.33, "atoms'_Hirshfeld_moments_muB": [0.0], "moment_of_the_cell_muB": 0.0, "highest_filled_and_lowest_empty_level_on_the_mesh_from_the_vacuum_eV": [-5.16, -3.6]}}, "free_atom's_unpaired_electrons": {"r²SCAN+rVV10": 0.0, "PBEsol": 0.0, "rev-vdW-DF2": 0.0, "HSE06+D3(BJ)": 0.0}, "bulk_metal_cohesive_energy_eV": {"r²SCAN+rVV10": 1.69, "PBEsol": 1.58, "rev-vdW-DF2": 1.1}, "clean_slab_in_r²SCAN+rVV10": {"band_edges_from_the_vacuum_on_a_2x2_mesh_through_Gamma_eV": [-5.87, -3.91]}, "run_times": ["relaxations with a learned potential, and not DFT, 5 runs (97 to 98 atoms): 1 to 9 s each on one shared H100.", "search for a cluster's structures on the learned potential PET-MAD-S v1.6.0, 2 runs (97 to 98 atoms): 195 to 351 s each on 8 vCPUs (AMD EPYC, Intel Xeon).", "search for a cluster's structures on the learned potential PET-OMat-S v1.0.0, 2 runs (97 to 98 atoms): 165 to 254 s each on 8 vCPUs (AMD EPYC, Intel Xeon).", "r²SCAN+rVV10 points of a first look at a cluster, in the DFT code, 10 runs (97 to 98 atoms): 9 to 12 s each on one H100.", "r²SCAN+rVV10 points of a first look at a cluster (first steps chosen on PET-MAD-S v1.6.0, corrected to them), in the DFT code, 3 runs (97 to 98 atoms): 17 to 19 s each on one H100.", "r²SCAN+rVV10 points of a first look at a cluster (first steps chosen on PET-OMat-S v1.0.0, corrected to them), in the DFT code, 6 runs (97 to 98 atoms): 15 to 17 s each on one H100.", "r²SCAN+rVV10 points that relax a cluster (first steps chosen on PET-MAD-S v1.6.0, corrected to them), in the DFT code, 2 runs (98 atoms): 18 to 47 s each on one H100.", "r²SCAN+rVV10 points that relax a cluster (first steps chosen on PET-OMat-S v1.0.0, corrected to them), in the DFT code, 2 runs (98 atoms): 14 to 26 s each on one H100.", "r²SCAN+rVV10 points that relax a cluster, in the DFT code, 2 runs (97 to 98 atoms): 8 to 9 s each on one H100.", "r²SCAN+rVV10 points that relax a cluster, with the search for lower states (first steps chosen on PET-MAD-S v1.6.0, corrected to them), in the DFT code (98 atoms): 25 s on one H100.", "r²SCAN+rVV10 points that relax a cluster, with the search for lower states (first steps chosen on PET-OMat-S v1.0.0, corrected to them), in the DFT code (98 atoms): 27 s on one H100.", "r²SCAN+rVV10 points that relax a cluster, with the search for lower states, in the DFT code, 2 runs (97 to 98 atoms): 17 to 18 s each on one H100.", "PBEsol points that relax a cluster, with the search for lower states (first steps chosen on PET-MAD-S v1.6.0, corrected to them), in the DFT code (98 atoms): 22 s on one H100.", "rev-vdW-DF2 points that relax a cluster, with the search for lower states (first steps chosen on PET-MAD-S v1.6.0, corrected to them), in the DFT code (98 atoms): 26 s on one H100.", "HSE06+D3(BJ) single point of a cluster on its slab, with the search for lower states, in the DFT code, 3 runs (97 to 98 atoms): 43 to 44 s each on one H100.", "r²SCAN+rVV10 single points of a cluster lifted off its slab, with the search for lower states, in the DFT code, 2 runs (2 atoms): 9 s each on one H100.", "PBEsol points that relax a cluster, with the search for lower states (first steps chosen on PET-OMat-S v1.0.0, corrected to them), in the DFT code (98 atoms): 19 s on one H100.", "rev-vdW-DF2 points that relax a cluster, with the search for lower states (first steps chosen on PET-OMat-S v1.0.0, corrected to them), in the DFT code (98 atoms): 20 s on one H100.", "r²SCAN+rVV10 relaxation of a clean slab (96 atoms): 117 s on 16 vCPUs (AMD EPYC).", "test of whether clusters break a slab's bonds, on the learned potential PET-MAD-S v1.6.0 (100 atoms): 99 s on 4 vCPUs (Intel Xeon).", "test of whether clusters break a slab's bonds, on the learned potential PET-OMat-S v1.0.0 (100 atoms): 106 s on 4 vCPUs (AMD EPYC).", "drawing of a cluster's random starts, 14 runs (97 to 102 atoms): 2 to 6 s each on 4 vCPUs (AMD EPYC, Intel Xeon).", "PBEsol relaxation of a clean slab, 2 runs (96 atoms): 19 to 77 s each on 16 vCPUs (AMD EPYC).", "PBEsol points that relax a cluster, with the search for lower states, in the DFT code (97 atoms): 13 s on one H100.", "rev-vdW-DF2 relaxation of a clean slab, 2 runs (96 atoms): 31 to 127 s each on 16 vCPUs (AMD EPYC).", "rev-vdW-DF2 points that relax a cluster, with the search for lower states, in the DFT code (97 atoms): 16 s on one H100.", "r²SCAN+rVV10 single point of a clean slab, with the search for lower states, in the DFT code (96 atoms): 79 s on 16 vCPUs (AMD EPYC).", "r²SCAN+rVV10 states of a free atom in the DFT code (1 atoms): 29 s on 8 vCPUs (AMD EPYC).", "r²SCAN+rVV10 relaxation of a bulk metal in the DFT code (2 atoms): 12 s on 8 vCPUs (AMD EPYC).", "r²SCAN+rVV10 single point of a clean slab, for its band edges, in the DFT code (96 atoms): 9 s on one H200.", "PBEsol single point of a clean slab, with the search for lower states, in the DFT code (96 atoms): 59 s on 16 vCPUs (AMD EPYC).", "PBEsol states of a free atom in the DFT code (1 atoms): 13 s on 8 vCPUs (AMD EPYC).", "PBEsol relaxation of a bulk metal in the DFT code (2 atoms): 9 s on 8 vCPUs (AMD EPYC).", "rev-vdW-DF2 single point of a clean slab, with the search for lower states, in the DFT code (96 atoms): 70 s on 16 vCPUs (AMD EPYC).", "rev-vdW-DF2 states of a free atom in the DFT code (1 atoms): 20 s on 8 vCPUs (AMD EPYC).", "rev-vdW-DF2 relaxation of a bulk metal in the DFT code (2 atoms): 12 s on 8 vCPUs (AMD EPYC).", "HSE06+D3(BJ) single point of a clean slab, with the search for lower states, in the DFT code (96 atoms): 40 s on one H100.", "HSE06+D3(BJ) states of a free atom in the DFT code (1 atoms): 50 s on 8 vCPUs (AMD EPYC).", "HSE06+D3(BJ) single point of a clean slab, for its band edges, in the DFT code (96 atoms): 11 s on one H100."]}